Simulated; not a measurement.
{"formula": "Ra3InS4Cl", "space_group": "I4/mcm", "property": "orbital make-up of the electronic states", "method": {"name": "r²SCAN+rVV10, with Löwdin's projections of the states", "program": "our DFT code", "known_error": "In our tests on 61 crystals, our DFT code and VASP agreed within 0.05 eV on a centre and 1 point on a share nine times in ten, but another choice of orbitals often changes a share by 10 to 60% of itself, and typically moves a centre by 0.1 eV, or by 0.3 for an early metal's d and 0.7 for a metal's p."}, "notes": ["Our DFT code projects the states on free atoms' orbitals, made orthogonal by Löwdin's method, and our own script averages over energy, so counts and shares are approximate.", "A shell's centre is the mean energy of the middle 80% of its filled states, over all its element's atoms, and its marks are the means around their 10% and 90% points. Its count includes its share of the bonds, so a formally empty shell has one too.", "Energies are from the valence-band top, and states are counted down to −17 eV. A shell may have gaps between its marks, so its centre is a mean and needn't be a level. Weight in a distant band can pull a mark far out, and the centre too.", "The shares of the highest filled and the lowest empty state are means over any states that are degenerate with them. Those within 0.3 eV can differ, since a flatter band nearby can outweigh that state.", "The rest of the states lies in shells that aren't named, such as most elements' outer s, or in no orbital, as between the atoms. At the lowest empty state it is so large that the named shells are a poor description. Most metals' empty p shells aren't projected on, so their neighbours' counts and shares take in part of that weight.", "The empty d shell of Ra is projected on for the shares, and not for the counts.", "The d shell of Ra is wide enough to take in part of the neighbours' states, so its weight in the filled states can be too high.", "These states are calculated without spin–orbit coupling, which would split In 5p.", "The remaining notes are on the crystal's structure and ground state.", "Nearly all the compounds of Ra from which the hull is built are copies of like elements' compounds, so a missing competing phase is likelier than usual.", "The gap in r²SCAN+rVV10 is typically 20 to 30% too narrow, by our tests."], "values": {"filled_shells": {"In 5s": {"electrons_per_atom": 0.9, "centre_eV": -6.18, "lower_mark_eV": -12.2, "upper_mark_eV": -4.3}, "In 5p": {"electrons_per_atom": 1.7, "centre_eV": null, "lower_mark_eV": null, "upper_mark_eV": -1.8}, "S 3p": {"electrons_per_atom": 5.2, "centre_eV": -1.15, "lower_mark_eV": -3.1, "upper_mark_eV": -0.3}, "Cl 3p": {"electrons_per_atom": 5.8, "centre_eV": -3.0, "lower_mark_eV": -3.3, "upper_mark_eV": -2.2}}, "shares_within_0.3_eV_of_the_valence_band_top_percent": {"S 3p": 90, "Ra 6d": 5, "Cl 3p": 1, "the rest": 3}, "shares_within_0.3_eV_of_the_conduction_band_bottom_percent": {"Ra 6d": 30, "In 5s": 20, "S 3p": 16, "the rest": 34}, "shares_of_the_highest_filled_state_percent": {"S 3p": 94, "Ra 6d": 2, "the rest": 4}, "shares_of_the_lowest_empty_state_percent": {"In 5s": 16, "S 3p": 14, "Ra 6d": 1, "the rest": 68}}, "structure": {"cell": {"a": 8.571, "c": 14.588}, "sites": [["Ra", "4a", 0, 0, 0.25], ["Ra", "8h", 0.1544, 0.6544, 0], ["In", "4b", 0, 0.5, 0.25], ["S", "16l", 0.1568, 0.6568, 0.3558], ["Cl", "4c", 0, 0, 0]], "relaxed_in": "r²SCAN+rVV10", "starting_structure": "a guess, made by putting other elements into another crystal's structure, with its cell estimated from like compounds, by learned potentials and a fit to DFT's volumes"}, "ground_state": {"method": "r²SCAN+rVV10", "program": "our DFT code", "energy_above_hull_meV_per_atom": 0, "magnetic_order": "none"}, "notes_on_the_results": {"notes": ["Part of In 5p lies far down, among the s bands, which pull its lower mark down to −11.7 eV, and can pull its centre too, which comes out at −5.41 eV, so neither is given as a value."]}, "run_times": {"this_property": ["Our DFT code, r²SCAN+rVV10 single point with density of states, 2 runs (18 atoms, 4×4×4 k-mesh, 8×8×8 k-mesh for the density of states): 65 s to 3.1 min each on 16 vCPUs (Intel Xeon).", "Of these, the runs added for the analysis of the shells (methods run: r²SCAN+rVV10) used 17 vCPU-minutes.", "Of these, the runs added for the analysis of the band edges (methods run: r²SCAN+rVV10) used 49 vCPU-minutes.", "A calculation may also rest on runs that weren't added for it."]}}